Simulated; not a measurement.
{"title": "Diffusion of Ru through Nb₂N, as an interstitial", "series": ["Guests in Nb₂N, between the sites", "Ru in conducting nitrides, between the sites"], "method": "Plane-wave PAW DFT in our DFT code, in a neutral periodic cell of the ideal crystal, of fixed size, at 0 K, with no zero-point energy or spin–orbit coupling. The learned potential PET-OMat-S 1.0 proposed starting structures, and gives none of the values. r²SCAN relaxed them with quicker settings: a 2×2×2 k-mesh, a smearing of 0.2 eV, coarser grids, larger cores for a host's late metals, and plane waves that fade out around 390 eV. r²SCAN's energies are single points at those structures, on a 6×6×6 mesh (interpolated from a coarser one) with that cutoff at 510 eV and a search for lower electronic and magnetic states, and are extrapolated from a smearing of 0.1 eV to none. PBEsol, RPBE and optB86b-vdW gave single points on the coarse mesh, with spin only where r²SCAN has moments and with those structures stretched to each one's own lattice, and take r²SCAN's correction for the mesh. HSE06 did likewise at r²SCAN's lattice, for r²SCAN's lowest form and highest saddle alone, though a hybrid on so coarse a mesh is unreliable in a conductor.", "search": "The potential found 13 forms and tried 57 paths between them. r²SCAN then made 18 relaxations, screened the saddles that could matter by single points, and made 5 climbing-image elastic bands, from bent starts. No saddle's vibrations were calculated. The search lets the guest push out a host atom that stays near, but adds no other defect to the ideal crystal. This is diffusion through the perfect lattice, while in a real film grain boundaries are often much faster.", "definitions": "The migration barrier is the highest saddle of the lowest path found on which the guest can travel without end, over the defect's lowest form. The highest saddle over the guest's own element is the solution energy plus the barrier. The guest comes from hexagonal close-packed Ru. A relaxation volume is by how much the defect would swell the crystal at a fixed shape (which the bulk modulus also assumes), and directions are on the conventional cell's three axes.", "known_errors": "Interstitials' barriers in compounds haven't been checked against measurements. In tests, a final mesh 1.6 times as dense moved 9 barriers by 0.01 eV on average (0.4% of their size, and 0.03 eV at most), and 21 vacancies' formation energies by 0.03 eV on average (1.4% of their size, and 0.13 eV at most). Cells of twice the size moved 14 barriers by 0.09 eV on average (3.0% of their size, and 0.39 eV at most), and 12 vacancies' formation energies by 0.07 eV on average (2.3% of their size, and 0.29 eV at most). VASP in our DFT code's place moved 7 barriers by 0.01 eV on average (0.3% of their size, and 0.02 eV at most), and 4 vacancies' formation energies by 0.01 eV on average (0.3% of their size, and 0.02 eV at most). The search can miss a lower path or form. Of 53 routes that a test searched again, twice as hard and with other potentials, 4 ended with a saddle or a resting form over 0.1 eV lower, and 2 with one that much higher, by up to 23% of the barrier. ", "doubts": ["Some of these results are doubtful; see the notes after them."], "host": {"name": "Nb₂N", "structure": "ε-Fe₂N type, a hexagonal metal with half its octahedral holes filled", "space_group": "P-31m (162)", "r²SCAN lattice constants, Å": [5.304, 5.304, 4.977], "r²SCAN bulk modulus, GPa": 270, "supercell": "108 sites, at least 11.72 Å from their images", "formation energy, eV per atom": {"r²SCAN": -1.05, "PBEsol": -1.07, "RPBE": -0.81, "optB86b-vdW": -1.05}, "r²SCAN mean Bader charges, e": {"Nb": 0.89, "N": -1.78}, "r²SCAN chemical potentials, in eV from the pure elements'": {"Nb-rich": {"Nb": 0.0, "N": -3.15}, "N-rich": {"Nb": -1.58, "N": 0.0}}}, "values": {"migration barrier, eV": {"r²SCAN": 0.47, "PBEsol": 0.43, "RPBE": 0.48, "optB86b-vdW": 0.42, "HSE06": 0.57}, "solution energy, eV": {"r²SCAN": 5.89, "PBEsol": 6.07, "RPBE": 5.78, "optB86b-vdW": 5.84}, "highest saddle over the guest's own element, eV": {"r²SCAN": 6.37, "PBEsol": 6.51, "RPBE": 6.26, "optB86b-vdW": 6.26}, "directions": "That barrier is for travel within the (0 0 1) plane or any equivalent.", "migration barrier in all three dimensions, eV": {"r²SCAN": 1.3, "PBEsol": 1.38, "RPBE": 1.27, "optB86b-vdW": 1.38}, "agreement": "r²SCAN, PBEsol, RPBE and optB86b-vdW put the migration barrier from 0.42 to 0.48 eV, a spread of 13% of r²SCAN's value."}, "rates": {"about": "Each is log₁₀ of a rate in s⁻¹, as ν exp(−E/kT) with that functional's energy. ν is 2.2 THz, the frequency in a sine-shaped well of the limiting hop's r²SCAN height, length and mass. That leaves out the entropy and the number of equivalent hops, which can add two or more decades, and an error of 0.1 eV is 0.75 decades at 400 °C.", "one interstitial's passages over the highest saddle": {"100 °C": {"r²SCAN": 6.0, "PBEsol": 6.5, "RPBE": 5.9, "optB86b-vdW": 6.7}, "400 °C": {"r²SCAN": 8.8, "PBEsol": 9.1, "RPBE": 8.8, "optB86b-vdW": 9.2}, "800 °C": {"r²SCAN": 10.1, "PBEsol": 10.3, "RPBE": 10.1, "optB86b-vdW": 10.4}}}, "the lowest form, in r²SCAN": {"form": "The guest lies off the sites, 1.46 Å from the nearest. Empty or shared site: Nb (1.5 Å from the guest). An atom of Nb (2.2 Å from the guest) lies off the sites, 2.08 Å from an atom of N.", "guest's nearest atoms' distances, Å": {"Nb": [2.24, 2.43, 2.45, 2.45, 2.54, 2.86], "N": [2.27, 2.72]}, "guest's Bader charge, e": -1.12, "guest's Bader volume, Å³": 17.3, "guest's moment, μB": 0.0, "relaxation volume, Å³": 17.7, "atoms around the guest (x y z from it, Å)": "Nb 1.71 -0.35 1.40; N -0.62 -0.07 2.18; Nb 0.36 -1.64 -1.76; Nb 0.17 1.66 -1.79; Nb -1.59 1.61 0.95; Nb -1.66 -1.63 1.03; N 2.11 -1.68 -0.35; Nb -2.36 -0.07 -1.61; N -0.63 -0.06 -2.94; N -0.64 3.06 -0.35; Nb 2.88 -0.03 -1.53; Nb 1.17 2.93 0.87; N 2.10 1.51 2.25; Nb 1.14 -3.16 0.86"}, "the highest saddle, in r²SCAN": {"on a hop in which": "the guest moves 2.12 Å", "guest's nearest atoms' distances, Å": {"Nb": [2.19, 2.19, 2.6, 2.61, 2.74, 2.74], "N": [2.78, 2.78]}, "guest's Bader charge, e": -1.07, "guest's Bader volume, Å³": 17.1, "guest's moment, μB": 0.0, "relaxation volume, Å³": 16.3, "atoms around the guest (x y z from it, Å)": "Nb 0.85 -1.07 1.71; Nb -0.50 1.27 -1.71; Nb -0.24 -2.26 -1.28; Nb -2.08 0.92 1.28; Nb 2.32 -0.73 -1.26; Nb 0.53 2.37 1.26; N 1.54 -2.31 0.01; N -1.24 2.49 -0.01; N -1.19 -0.67 -2.60; N -1.17 -0.69 2.60; N 1.47 0.88 -2.58; N 1.49 0.84 2.58; Nb -2.86 -0.64 -1.26; Nb -1.98 -2.15 1.26"}, "path": {"about": "Energies here are r²SCAN's with the quicker settings, over form A, which is the lowest with the final ones. These hops can be repeated without end, and each round advances the guest by 5.3 Å along [1 1 0] on average.", "forms": {"A": {"energy, eV": 0.0, "form": "The guest lies off the sites, 1.46 Å from the nearest. Empty or shared site: Nb (1.5 Å from the guest). An atom of Nb (2.2 Å from the guest) lies off the sites, 2.08 Å from an atom of N."}}, "hops": [{"from": "A", "to": "A", "in which": "the guest moves 2.12 Å", "top, eV": 0.46}, {"from": "A", "to": "A", "in which": "the guest moves 1.07 Å", "top, eV": 0.26}, {"from": "A", "to": "A", "in which": "the guest moves 2.12 Å", "top, eV": 0.46}, {"from": "A", "to": "A", "in which": "the guest moves 1.07 Å", "top, eV": 0.26}]}, "notes_on_the_results": {"doubts": ["With the quicker settings r²SCAN also found a structure 1.38 eV under the lowest interstitial, in which the defect has come apart or disordered the host. It isn't counted."]}, "run_times": ["r²SCAN relaxation of the perfect supercell, in our DFT code (108 atoms): 61 s on 16 vCPUs (AMD EPYC).", "r²SCAN single points at the full cutoff, on the fine mesh with a search for lower electronic states, and on the coarse mesh, in our DFT code, 5 runs (108 to 109 atoms): 679 to 961 s each on 16 vCPUs (AMD EPYC).", "single points in PBEsol, RPBE, optB86b-vdW, in our DFT code, 2 runs (108 to 109 atoms): 146 to 923 s each on 8 vCPUs (AMD EPYC).", "relaxations of a reference crystal or molecule in each functional, in our DFT code, 8 runs (1 to 9 atoms): 7 to 87 s each on 8 vCPUs (AMD EPYC).", "a search for forms and paths with the learned potential PET-OMat-S 1.0, which only proposes structures (109 atoms): 803 s on 8 vCPUs (AMD EPYC).", "a stretch of the search for the lowest path, which is many r²SCAN relaxations and elastic bands, in our DFT code, 2 runs (109 atoms): 2,474 to 3,139 s each on 16 vCPUs (AMD EPYC, Intel Xeon).", "single points in HSE06, in our DFT code (109 atoms): 54 s on one H200."]}